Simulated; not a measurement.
{"property": "local vibrational modes of a defect", "host": "4H-SiC", "formula": "SiC", "defect": "Ga on a site of Si paired with P on a site of Si", "symbol": "Ga_Si–P_Si", "charge": "0", "space_group_of_the_host": "P6_3mc", "series": ["Local modes of P on a site of Si paired with another defect, in 4H-SiC", "Local modes of Ga_Si–P_Si in 4H-SiC, by charge", "Local modes of Ga_Si–P_Si(0) across hosts"], "method": "Every value is calculated by DFT, and not measured, in the plane-wave PAW program VASP 6.6.1, and is in the meta-GGA r²SCAN unless it's under another method's name. The cell has 96 sites, on the lattice of r²SCAN in our DFT code, with one mean-value k-point, a cutoff of 500 eV and the PAW files C_GW_new, Ga_d_GW, P_GW and Si. Each run began with a rough one in PBEsol. The form and spin that it starts from were the lowest at this charge in HSE06, in a search of many sites, shapes and spins in our DFT code, on an earlier build, in which this charge is stable for some Fermi levels. That leaves out states whose carrier spreads into the host's bands. Such a search misses a lower form in about 4% of cases. r²SCAN relaxed that start, and moved the light atom (P#1) by ±0.02 Å along three axes. The other force constants began as the perfect supercell's in r²SCAN, with guessed springs for new bonds. Those that a local mode needs were then calculated, by further moves along it, until at least 95% of it lay along calculated moves. That analysis is by our own code. To compare methods, the screened hybrid HSE06 and the GGAs PBEsol and RPBE were each set to relax the defect in that cell, and to move one light atom there along its stiffest axis. All keep that one lattice. Each method's own would change its values. There is no dispersion term, spin–orbit coupling, temperature or zero-point expansion of the lattice.", "lab_check": "For modes of heavier atoms, r²SCAN passed a check against 45 measured lines in semiconductors, with none in an oxide. It found no mode for one. Its harmonic values of the rest were 2.0% off on average and 9% at worst, and its changes between defects in one host were 8% off, with the right sign in 269 of the 270 that were over 3%. HSE06 was about 2% off, and PBEsol and RPBE 3 to 4% too low. Over both H and heavier atoms, 45 isotope shifts were 4.6% off. Most of the measured lines were read in abstracts, reviews and tables, and no mode in a gap of the host's bands was among them.", "known_error": "In 95 defects in oxides, nitrides and other crystals with wide gaps, a cell of about twice this size changed local modes by 0.5% on average and 2.6% at most, but for one that relaxed otherwise. A 2×2×2 k-mesh changed those of about 120 defects by 0.2% on average and 3% at most. Harder PAW files at 950 eV changed 115 defects' modes by 0.5% on average and 7% at most. Moving every atom changed three defects' by at most 0.2%. A mode near a band's edge can count as local in one cell and not in another, and one can be missed if it's weakly localised, above all in a gap, or if it lies mostly on a displaced neighbour. Under 1,000 cm⁻¹ HSE06's values, which come from its forces, are now and then rough. ", "definitions": "A local mode here lies outside the perfect crystal's phonon bands (over 1% above their top, or in a gap and 2.5% clear of them), and has at least 30% of its kinetic energy on the light atoms and their neighbours. The defect's other atoms may have modes of their own, which are given apart, and only where they were calculated and lie over 2% above the bands. The point group is that of the atoms within about 3 Å of the defect, to 0.05 Å. Modes that it makes degenerate are given as one, at their mean, since the cell's shape and its k-points can split them, and can lower the point group too. Wavenumbers are harmonic unless they're called anharmonic, and are for each element's commonest isotope. Whether a mode shows in infrared absorption or Raman scattering isn't calculated. A light atom's force constants and own wavenumbers are with every other atom held, along its three principal axes, and aren't lines of a spectrum. Its quartiles are those of the wavenumbers among which its kinetic energy along that axis is shared once all atoms move. Inside the host's bands these are rough, since they rest mostly on the perfect crystal's force constants, and are no sharp lines. A small v is a vacancy.", "structure_in_r²SCAN": {"shape": "One Ga lies on a 4-fold site of Si, with 4 C at 1.99 to 2.03 Å. One P lies on a 4-fold site of Si, with 4 C at 1.78 to 1.83 Å. Those two atoms are 3.09 Å apart.", "point_group": "Cs", "atoms_Å": {"P#1": "0.000 0.000 0.000", "C#2": "-0.071 -0.040 1.777", "C#3": "-1.480 -0.859 -0.635", "C#4": "1.500 -0.847 -0.608", "C#5": "0.015 1.721 -0.613", "Ga#6": "1.565 0.905 2.512"}, "largest_force_left_eV/Å": 0.007}, "electrons_in_r²SCAN": {"net_spin_μB": 0, "least_gap_within_one_spin_at_the_k_point_eV": 2.98, "energies_of_other_net_spins_above_it_unrelaxed_eV": {"2 μB": 2.99}}, "top_of_the_host's_phonon_bands_in_r²SCAN": "956 cm⁻¹, from the force constants of a perfect cell of 160 sites. Those lack the long-range field of the longest longitudinal optical waves, which may lie higher, or in a gap. Without that field a gap among the optical bands can also close, and a mode in it then isn't listed.", "local_modes": "In r²SCAN none was found about P#1, whose motion is shared among the host's own modes, or only weakly localised.", "light_atoms_in_r²SCAN": [{"atom": "P#1", "neighbours_Å": {"C#2": 1.779, "C#3": 1.826, "C#4": 1.827, "C#5": 1.827}, "principal_axes": [{"axis": "-0.11 -0.06 0.99", "force_constant_eV/Å²": 32.9, "own_wavenumber_cm⁻¹": 538, "quartiles_cm⁻¹": [340, 440, 570]}, {"axis": "-0.46 0.89 0.00", "force_constant_eV/Å²": 30.1, "own_wavenumber_cm⁻¹": 514, "quartiles_cm⁻¹": [370, 440, 580]}, {"axis": "0.88 0.46 0.13", "force_constant_eV/Å²": 29.6, "own_wavenumber_cm⁻¹": 510, "quartiles_cm⁻¹": [350, 430, 580]}]}], "own_wavenumber_of_P#1_along_its_stiffest_axis": {"by_method_cm⁻¹": {"r²SCAN": 538, "HSE06": 544, "PBEsol": 530, "RPBE": 531}, "methods'_range_as_%_of_their_mean": 2.6}, "bonds_by_method_Å": {"mean from P#1 to C#2, C#3, C#4 and C#5": {"r²SCAN": 1.815, "HSE06": 1.813, "PBEsol": 1.813, "RPBE": 1.816}}, "host_crystal": {"primitive_cell_Å": ["3.0779 0.0000 0.0000", "-1.5390 2.6655 0.0000", "0.0000 0.0000 10.0772"], "supercell_matrices": {"96 sites": [[4, 2, 0], [-2, 2, 0], [1, 2, 1]]}}, "run_times": ["r²SCAN relaxation, force constants and local modes, in VASP, in the small cell (96 atoms): 1,078 s on 16 vCPUs (Intel Xeon).", "HSE06 relaxation and displacements, in VASP, in the small cell (96 atoms): 853 s on 32 vCPUs (Intel Xeon).", "PBEsol relaxation and displacements, in VASP, in the small cell (96 atoms): 152 s on 16 vCPUs (Intel Xeon).", "RPBE relaxation and displacements, in VASP, in the small cell (96 atoms): 212 s on 16 vCPUs (Intel Xeon).", "r²SCAN single point at another spin, in VASP, in the small cell (96 atoms): 164 s on 16 vCPUs (Intel Xeon)."]}